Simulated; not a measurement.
{"reaction": "Si(CH3)4 + SiH3N(CH3)2 → Si(CH3)3(N(CH3)2) + SiH3CH3", "what": "Exchange of ligands in the gas: CH3 on Si changes places with N(CH3)2 on the Si of SiH3N(CH3)2.", "about": "One reaction of two uncharged molecules in the gas. The first is a precursor for atomic layer or chemical vapour deposition, a fragment of one or the product of its earlier exchanges, and the other a co-reactant, etchant, by-product or radical that it may meet. Such reactions run where doses overlap, and are only analogues of those on a surface. The reaction was listed by rule, so the same pair may react faster in another way, and its molecules may never have been made. Each is taken as a monomer, though some, such as BH3 and many of Al's, dimerise. Formulas show which atoms are joined, and no multiple bonds.", "method": {"program": "PySCF 2.15.1, in Gaussian basis sets with density fitting. Elements beyond Kr have scalar-relativistic core potentials, and lighter ones no relativity.", "search": "The learned potential OrbMol-v2 searched each molecule's shapes, conformers and spins. It sought the path from random guesses with the bonds half made, and by drawing the free molecules together, and followed each saddle down on both sides. Isomers of one complex are taken to interconvert freely.", "structures": "The lowest few forms of each molecule and the lowest path's saddles were relaxed in ωB97X-D3(BJ), in def2-TZVP with def2-SVP on C and H. So were that path's intermediates, and the reactants' complex and the deepest one where the potential binds them by over 34 kJ/mol, in one whole spin. That functional also gave the harmonic vibrations (by finite differences), the dipoles, the Mayer bond orders and the Hirshfeld charges, whose free atoms are spherical, spin-restricted Hartree–Fock ones.", "energies": "Single points on those structures in def2-TZVPD, with no counterpoise correction. ωB97M-V is the main method, and each molecule has the spin that is lowest in it. Open shells are unrestricted, and so is a singlet saddle, pair's complex or molecule with a partly filled d shell, where ωB97X-D3(BJ) finds that lower. Those states were tested for stability only in that functional, from which the others start. The d⁰ molecules of Cr, Ru and Os were tested too, unless a doubt says otherwise, but are taken as open shells only where all four functionals prefer that by 8 kJ/mol or more, since exact exchange favours it. Other singlet molecules are restricted and untested. r²SCAN has no exact exchange, and usually puts barriers too low. Spin–orbit coupling is left out, but for the levels of free O, OH and halogen atoms, which are from separate first-order PBE0 runs in our DFT code.", "CCSD(T)": "On restricted Hartree–Fock orbitals with a frozen core, in def2-TZVPP, plus MP2's change on going to def2-QZVPP. It isn't extrapolated to a complete basis. Transition metals' outer s and p shells, and the d shells of Ga to Br and In to I, are correlated in these valence bases with no counterpoise correction, which overbinds their saddles and complexes (by up to 26 kJ/mol, or 39%, in a few tests in MP2).", "thermal_terms": "Ideal gases at 1 bar, of rigid rotors with unscaled harmonic vibrations, each in one conformer. The entropy of modes under about 100 cm⁻¹ is damped by Grimme's formula. All the methods share these terms.", "rates": "Transition-state theory from the free reactants over each saddle, with Eckart's tunnelling. That is in series with their meeting, as hard spheres 5 Å across, and with the products' parting, by detailed balance with such a meeting (or for a single product, with its falling apart at kT/h). They're forward rates, in the limit of high pressure, with any complex in a steady state. An error of 10 kJ/mol changes one eightfold at 300 °C. The shared entropies' error can be tenfold too, and isn't in the spread."}, "known_errors": ["Against measurements on small molecules, ωB97M-V missed three of our five marks. Its reaction enthalpies are off by 7 kJ/mol on average (8%) in 27 cases with no transition metal, which passed, and by 20 (24%) in 14 with one, which missed. Its 16 rates of abstraction are off threefold on average, which passed. Its 12 other rates are off twentyfold, and their changes between like cases by 106%, which missed. The worst are its only two of transition metals: Ti(NMe2)4 with NH3 is ten million times too slow, for no known reason, and Fe(CO)4 with H2, which changes spin, 20,000 times too fast. Its 20 activation energies are off by 7 kJ/mol (42%), which missed. In that order CCSD(T), which lacks that Ti case, is off by 6%, 16%, elevenfold, eightfold and 21%. Four more cases have no calculated rate. Nearly all the rates are of silanes and germanes, and none is of Mo, W, Ru, Rh or Ir, nor of an exchange between centres, a silylation, an addition to an oxo or a transfer of O.", "In 47 random cases with a rate, most of them small, a separate search from other random starts gave one over ten times higher in 1 (2%), by 300,000 times, and over ten times lower in 2.", "DFT refines only the potential's lowest saddle for a stage, unless that fails. "], "molecules": {"Si(CH3)4": {"spin": "singlet", "reacting_bonds": ["Si–C 1.88 Å, order 1.12"], "charges_e": ["Si +0.39"], "dipole_D": 0.0, "symmetry_number": 12}, "SiH3N(CH3)2": {"spin": "singlet", "reacting_bonds": ["Si–N 1.72 Å, order 1.11"], "charges_e": ["Si +0.34"], "dipole_D": 1.06, "symmetry_number": 1}, "Si(CH3)3(N(CH3)2)": {"spin": "singlet", "reacting_bonds": ["Si–N 1.74 Å, order 1.07"], "charges_e": ["Si +0.41"], "dipole_D": 0.31, "symmetry_number": 1}, "SiH3CH3": {"spin": "singlet", "reacting_bonds": ["Si–C 1.87 Å, order 1.10"], "charges_e": ["Si +0.31"], "dipole_D": 0.83, "symmetry_number": 3}}, "reaction_enthalpy_at_298_K_kJ_mol": {"ωB97M-V": -7.4, "PW6B95-D3(BJ)": -6.5, "PBE0-D3(BJ)": -6.5, "r²SCAN-D4": -7.1, "CCSD(T)": -7.3, "range": "0.9 kJ/mol, of values near zero", "signs": "agree"}, "of_which_zero_point_kJ_mol": -0.8, "reaction_entropy_at_298_K_J_mol_K": 4.8, "ωB97M-V_reaction_free_energy_at_1_bar_kJ_mol": {"100 °C": -8.8, "200 °C": -8.8, "300 °C": -8.7, "400 °C": -8.5}, "paths": [{"whole_spin": "singlet", "tries": 128, "path": "The lowest found. A lower one may exist.", "stages": [{"imaginary_mode_cm-1": "230i", "enthalpy_over_the_free_reactants_at_298_K_kJ_mol": {"ωB97M-V": 203.9, "PW6B95-D3(BJ)": 202.9, "PBE0-D3(BJ)": 205.9, "r²SCAN-D4": 209.2, "range": "6.3 kJ/mol, 3% of their mean size", "signs": "agree"}, "of_which_zero_point_kJ_mol": 14.7, "entropy_at_298_K_J_mol_K": -209.9, "parting": ["Si–C 2.25 Å, order 0.60", "Si–N 1.84 Å, order 0.75"], "forming": ["Si–N 1.92 Å, order 0.64", "Si–C 2.41 Å, order 0.38"], "charge_on_the_first_reactants_atoms_e": -0.2, "structure_Å": "C 0.00 0.00 0.00; H -0.66 0.09 0.88; H -0.64 -0.17 -0.88; H 0.46 1.00 -0.13; Si 1.48 -1.24 0.22; C 2.02 -1.16 -1.58; H 2.15 -0.10 -1.86; H 2.93 -1.71 -1.84; H 1.20 -1.53 -2.22; C 3.18 -2.67 0.59; H 3.65 -3.44 -0.05; H 3.39 -2.96 1.64; H 3.80 -1.78 0.40; C 2.24 -0.25 1.65; H 2.86 -0.82 2.36; H 2.90 0.51 1.19; H 1.47 0.31 2.21; C -1.00 -2.74 0.07; H -1.59 -1.90 0.44; H -0.91 -2.67 -1.02; H -1.51 -3.68 0.33; N 0.35 -2.73 0.68; C 0.24 -2.78 2.16; H -0.31 -3.69 2.46; H 1.24 -2.78 2.61; H -0.31 -1.89 2.51; Si 1.35 -4.17 0.13; H 1.75 -4.06 -1.29; H 0.17 -5.12 0.05; H 2.19 -4.90 1.11"}]}], "rates": {"°C": [100, 200, 300, 400], "log10_rate_constant_cm3_per_molecule_and_s": {"ωB97M-V": [-45.9, -39.7, -35.6, -32.7], "PW6B95-D3(BJ)": [-45.8, -39.6, -35.5, -32.7], "PBE0-D3(BJ)": [-46.2, -39.9, -35.8, -32.9], "r²SCAN-D4": [-46.7, -40.3, -36.1, -33.2], "range": [0.9, 0.7, 0.6, 0.5]}, "ωB97M-V_log10_chance_per_collision": [-36.5, -30.3, -26.3, -23.4], "ωB97M-V_limited_at_300_°C_by": "a saddle", "ωB97M-V_tunnelling_factor_at_the_highest_saddle": [1.0, 1.0, 1.0, 1.0]}, "run_times": ["search over shapes, conformers and spins, with the learned potential OrbMol-v2, 4 runs (8 to 22 atoms): 14 to 74 s each on 4 vCPUs (AMD EPYC, Intel Xeon).", "ωB97X-D3(BJ) relaxations and vibrations, and single points in four functionals, in PySCF, 2 runs (17 to 22 atoms): 282 to 660 s each on 8 vCPUs (AMD EPYC).", "ωB97X-D3(BJ) relaxations and vibrations, and single points in four functionals, in PySCF, 2 runs (8 to 13 atoms): 72 to 245 s each on 4 vCPUs (AMD EPYC).", "search for a reaction's path, with the learned potential OrbMol-v2, 2 runs (30 atoms): 854 to 1,890 s each on 16 vCPUs (AMD EPYC, Intel Xeon).", "ωB97X-D3(BJ) saddle search and vibrations, and single points in four functionals, in PySCF (30 atoms): 2,493 s on 8 vCPUs (AMD EPYC).", "CCSD(T) in a triple-zeta basis, and MP2 in that and a quadruple-zeta one, in PySCF (17 atoms): 1,135 s on 16 vCPUs (AMD EPYC).", "CCSD(T) in a triple-zeta basis, and MP2 in that and a quadruple-zeta one, in PySCF (13 atoms): 349 s on 8 vCPUs (AMD EPYC).", "CCSD(T) in a triple-zeta basis, and MP2 in that and a quadruple-zeta one, in PySCF (22 atoms): 2,165 s on 32 vCPUs (AMD EPYC).", "CCSD(T) in a triple-zeta basis, and MP2 in that and a quadruple-zeta one, in PySCF (8 atoms): 39 s on 4 vCPUs (AMD EPYC)."]}